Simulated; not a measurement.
{"series": "Thermal ALD on Ir(100) from Ir(acac)3", "what_changes": "the co-reactant", "about": "These values are gathered from the members' own records, and the series may have further members that aren't given here. A pair of members is compared in the methods that have both. The methods disagree on it if two put it in opposite orders, each by more than any stated margin, and it's otherwise too close to tell if one is within that margin. Signs are counted likewise. A percentage is null where the mean size is within the margin. Agreement between methods doesn't show that they're right.", "quantities": [{"quantity": "the lowest temperature at which the film grows, limited or not, in K", "methods_and_checks": ["Our own mean-field simulations of thermal ALD on one face of the film, every 25 °C from 50 to 650 °C, with rate constants from plane-wave DFT: rev-vdW-DF2's structures and vibrations, and each functional's single points. Doses are 10 Pa of the precursor for 2 s and 100 Pa of each co-reactant for 10 s. optB88-vdW is close kin to rev-vdW-DF2, and RPBE has no dispersion, which can give a molecule a false barrier to landing. The model has only the film's own surface and buries free carbon only where a quantity says so, so it can miss the decomposition that ends a real window. It assumes that by-products never return, so that an uphill cycle can run, that a dose of Si or B limits itself, and that just one layer of a compound film can react in a cycle, and mixes freely. It also assumes that H and a co-reactant's own species don't crowd the precursor's, though in DFT's layers they do. Many windows rest on that, so a note gives rev-vdW-DF2's value with shared crowding where it differs. Each cycle has its own list of steps, whose choice can change a carbon-bearing precursor's growth hundreds of times, and decide whether there is any. A full layer can jam, since a step's products need their whole size in it, which can give a false lack of growth. Growth can be very sensitive to those sizes: making one residue 7% smaller cut one cycle's a hundredfold, and giving fragments that differ only in H their own sizes, in place of one, moved some onsets by over 200 K, in several functionals alike. Growth counts as the film's where it's near its composition, the precursor doesn't go on depositing with its residues, and no one foreign solid stays favoured, with over one atom a nm² of its foreign elements on the face, through all the doses (in unlimited growth, the precursor's) of the last cycle, or of most of the last ones where they swing. One usually is after some dose, so a real film may be impure. Growth doesn't count as self-limited where a longer dose of the precursor, or of a co-reactant with Al or Zn, was found to raise the deposit steeply, to several layers. All four functionals put every checked deposition from a halide, a carbonyl or RuO4 too far uphill, by about half of its enthalpy's mean size, so a lack of growth, or etching, may be false even where they agree. This model missed our pass mark against published processes (70% of each outcome right, and temperatures within 50 K, better than guessing their median and 75% in order). So did an earlier version, whose cases guided its changes. It ran at its own doses, on flat faces, and is fitted to no case, but wasn't built blind to any. Growth counted, self-limited or not, at any temperature that the paper tried, unless one foreign solid stayed favoured. The figures are rev-vdW-DF2's. Its new cases are too few for a pass. Of 6 processes that grew the metal, it grew it in 3, but all of those are just old cases with one more dose. In 6 that grew an oxide or a nitride, it grew no metal, but nothing else either. For 7 precursors, its temperatures of decomposition were a mean 219 K from the published ones (42% of the absolute temperature; +162 K with its sign), or 120 K (23%; +40 K) if their carbon can become graphite, against 85 K for guessing their median. Many of the published ones are only upper bounds, and one is disputed. On the old cases, which are no test of the changes, it grew the metal in 19 of the 24 that did (RPBE in 4, and rev-vdW-DF2 in 2 if every adsorbate crowds every other), and wrongly in 3 of the 11 that didn't. It was off by 78 K (16%; +58 K) in 18 lowest reported temperatures of growth, against 47 K for guessing, and by 267 K (50%; +255 K) in 8 of decomposition, or 126 K (24%; +37 K) with graphite, against 86 K. Temperatures outside 50 to 650 °C count as those ends, and without graphite 9 of the 15 precursors didn't decompose below 650 °C. Most of the processes that grew the metal burn the ligands of Ru, Rh or Ir, and none confirms the model's growth from a chloride, or of a silicide or an aluminide. The model also missed our pass mark on published processes for Co, Cu, Ni, Pt, W and four nitrides, with no silicide or aluminide among them. They were listed beforehand, but the model was then changed after runs on closely related cycles, and a few weren't calculated. In rev-vdW-DF2 it grew the metal in 13 of 15 that did (7 if every adsorbate crowds every other, and 4 in RPBE), though two of those were only a Cu precursor's own decomposition. The count stayed at 13 until more of nitrogen's steps were added, which made it 14, but that came after these results had been seen, so the gain is no test. It grew the metal in just 2 of 12 more that had been set aside as poorer tests. It grew a conducting nitride in 2 of 10 that did, and only from 450 °C. Of 28 that gave an oxide, another nitride or nothing, it wrongly grew the conductor in 11 (4 with that crowding), and nothing in 14. With O₂ or O₃ as the only co-reactant, all 12 processes of Co, Cu, Ni and W really gave oxides, but it gave the metal in 7. It was off by a mean 122 K (23% of the absolute temperature; +89 K with its sign) in 11 lowest reported temperatures of growth, most of all on the nitrides, against 79 K for guessing their median. In 11 temperatures of decomposition, many only bounds and none on Cu or Ni, it was off by 264 K (51%; +264 K), or 135 K (26%; +84 K) with graphite, against 66 K. Those figures count as 650 °C the 2 that didn't grow below that, and the 7 that didn't decompose (1 with graphite)."], "members": [{"member": "B2H6", "note": "None up to 923 K in rev-vdW-DF2, r²SCAN+rVV10, optB88-vdW and RPBE. The precursor's carbon has no sink in the model's main runs, so any that stays shuts the face, and limits the growth by assumption. A lack of deposition by the precursor alone, or a window's upper end, is therefore no sign that it's stable. In the other limit, if its carbon can also become graphite with no barrier, which may be too easy, the precursor alone first goes on depositing at 250 °C in rev-vdW-DF2. Only bare C atoms and chains become graphite, so any other fragments can jam the face, and delay that by over 100 K. Near or below the simulated amounts of B* and C*, DFT's layers rebuild the face or react, so their saturation is unsure, and a real face may go on reacting."}, {"member": "CH3OH", "note": "None up to 923 K in rev-vdW-DF2, r²SCAN+rVV10, optB88-vdW and RPBE. The precursor's carbon has no sink in the model's main runs, so any that stays shuts the face, and limits the growth by assumption. A lack of deposition by the precursor alone, or a window's upper end, is therefore no sign that it's stable. In the other limit, if its carbon can also become graphite with no barrier, which may be too easy, the precursor alone first goes on depositing at 250 °C in rev-vdW-DF2. Only bare C atoms and chains become graphite, so any other fragments can jam the face, and delay that by over 100 K. Near or below the simulated amounts of C*, DFT's layers rebuild the face or react, so their saturation is unsure, and a real face may go on reacting."}, {"member": "H2", "note": "None up to 923 K in RPBE. With shared crowding, 598 K. At 350 °C rev-vdW-DF2 favours solid C after Ir(acac)3, by 0.36 eV an atom. The model keeps such atoms on top, for another dose to remove, so a real film may be less pure, or that solid. The precursor's carbon has no sink in the model's main runs, so any that stays shuts the face, and limits the growth by assumption. A lack of deposition by the precursor alone, or a window's upper end, is therefore no sign that it's stable. In the other limit, if its carbon can also become graphite with no barrier, which may be too easy, the precursor alone first goes on depositing at 250 °C in rev-vdW-DF2. Only bare C atoms and chains become graphite, so any other fragments can jam the face, and delay that by over 100 K. Near or below the simulated amounts of C*, DFT's layers rebuild the face or react, so their saturation is unsure, and a real face may go on reacting.", "rev-vdW-DF2": 573.0, "r²SCAN+rVV10": 523.0, "optB88-vdW": 523.0}, {"member": "H2O", "note": "None up to 923 K in RPBE. With shared crowding, 498 K. At 275 °C rev-vdW-DF2 favours solid C after Ir(acac)3, by 0.30 eV an atom. The model keeps such atoms on top, for another dose to remove, so a real film may be less pure, or that solid. The precursor's carbon has no sink in the model's main runs, so any that stays shuts the face, and limits the growth by assumption. A lack of deposition by the precursor alone, or a window's upper end, is therefore no sign that it's stable. In the other limit, if its carbon can also become graphite with no barrier, which may be too easy, the precursor alone first goes on depositing at 250 °C in rev-vdW-DF2. Only bare C atoms and chains become graphite, so any other fragments can jam the face, and delay that by over 100 K. Near or below the simulated amounts of C*, DFT's layers rebuild the face or react, so their saturation is unsure, and a real face may go on reacting.", "rev-vdW-DF2": 423.0, "r²SCAN+rVV10": 423.0, "optB88-vdW": 423.0}, {"member": "HCOOH", "note": "None up to 923 K in RPBE. With shared crowding, 648 K. The cycles already deposit from 573 K in rev-vdW-DF2 (solid C), 623 K in r²SCAN+rVV10 (solid C) and 548 K in optB88-vdW (solid C), and only the favouring of that solid keeps this from counting. How much of it would form wasn't calculated. The precursor's carbon has no sink in the model's main runs, so any that stays shuts the face, and limits the growth by assumption. A lack of deposition by the precursor alone, or a window's upper end, is therefore no sign that it's stable. In the other limit, if its carbon can also become graphite with no barrier, which may be too easy, the precursor alone first goes on depositing at 250 °C in rev-vdW-DF2. Only bare C atoms and chains become graphite, so any other fragments can jam the face, and delay that by over 100 K. Near or below the simulated amounts of C*, DFT's layers rebuild the face or react, so their saturation is unsure, and a real face may go on reacting.", "rev-vdW-DF2": 798.0, "r²SCAN+rVV10": 898.0, "optB88-vdW": 798.0}, {"member": "N2H4", "note": "None up to 923 K in RPBE. With shared crowding, 673 K. The cycles already deposit from 573 K in optB88-vdW (solid C), and only the favouring of that solid keeps this from counting. How much of it would form wasn't calculated. At 375 °C rev-vdW-DF2 favours solid C after Ir(acac)3, by 0.36 eV an atom. The model keeps such atoms on top, for another dose to remove, so a real film may be less pure, or that solid. The precursor's carbon has no sink in the model's main runs, so any that stays shuts the face, and limits the growth by assumption. A lack of deposition by the precursor alone, or a window's upper end, is therefore no sign that it's stable. In the other limit, if its carbon can also become graphite with no barrier, which may be too easy, the precursor alone first goes on depositing at 250 °C in rev-vdW-DF2. Only bare C atoms and chains become graphite, so any other fragments can jam the face, and delay that by over 100 K. Near or below the simulated amounts of C*, DFT's layers rebuild the face or react, so their saturation is unsure, and a real face may go on reacting.", "rev-vdW-DF2": 623.0, "r²SCAN+rVV10": 648.0, "optB88-vdW": 598.0}, {"member": "NH3", "note": "None up to 923 K in RPBE. With shared crowding, 673 K. At 375 °C rev-vdW-DF2 favours solid C after Ir(acac)3, by 0.36 eV an atom. The model keeps such atoms on top, for another dose to remove, so a real film may be less pure, or that solid. The precursor's carbon has no sink in the model's main runs, so any that stays shuts the face, and limits the growth by assumption. A lack of deposition by the precursor alone, or a window's upper end, is therefore no sign that it's stable. In the other limit, if its carbon can also become graphite with no barrier, which may be too easy, the precursor alone first goes on depositing at 250 °C in rev-vdW-DF2. Only bare C atoms and chains become graphite, so any other fragments can jam the face, and delay that by over 100 K. Near or below the simulated amounts of C*, DFT's layers rebuild the face or react, so their saturation is unsure, and a real face may go on reacting.", "rev-vdW-DF2": 623.0, "r²SCAN+rVV10": 673.0, "optB88-vdW": 598.0}, {"member": "O2", "note": "None up to 923 K in RPBE. With shared crowding, none. At 225 °C rev-vdW-DF2 favours solid C after Ir(acac)3, by 0.59 eV an atom; and IrO2 after O2, by 0.49 eV an atom. The model keeps such atoms on top, for another dose to remove, so a real film may be less pure, or that solid. The precursor's carbon has no sink in the model's main runs, so any that stays shuts the face, and limits the growth by assumption. A lack of deposition by the precursor alone, or a window's upper end, is therefore no sign that it's stable. In the other limit, if its carbon can also become graphite with no barrier, which may be too easy, the precursor alone first goes on depositing at 250 °C in rev-vdW-DF2. Only bare C atoms and chains become graphite, so any other fragments can jam the face, and delay that by over 100 K. IrO2 or IrO3 leaves as fast as its vapour pressure in the model allows at 325 to 650 °C in rev-vdW-DF2; 500 to 650 °C in r²SCAN+rVV10; 350 to 650 °C in optB88-vdW. That rate is an upper bound, and the pressure can be several powers of ten off, so any etching, onset or end of growth there is unsure. Up to 400 °C the film is etched as IrO3 in only some functionals (375 to 400 °C in rev-vdW-DF2; 400 °C in optB88-vdW; 50 to 400 °C in RPBE), so that may be their error. At 50 °C that gas's vapour pressure is about 1e-21 Pa in rev-vdW-DF2, 1e-30 Pa in r²SCAN+rVV10, 1e-22 Pa in optB88-vdW and 1e2 Pa in RPBE. Near or below the simulated amounts of C*, DFT's layers rebuild the face or react, so their saturation is unsure, and a real face may go on reacting.", "rev-vdW-DF2": 348.0, "r²SCAN+rVV10": 398.0, "optB88-vdW": 348.0}, {"member": "O2 and then H2", "note": "None up to 923 K in RPBE. Perhaps lower in rev-vdW-DF2. With shared crowding, 448 K. At 200 °C rev-vdW-DF2 favours solid C after Ir(acac)3, by 0.67 eV an atom; and IrO2 after O2, by 0.51 eV an atom. The model keeps such atoms on top, for another dose to remove, so a real film may be less pure, or that solid. The precursor's carbon has no sink in the model's main runs, so any that stays shuts the face, and limits the growth by assumption. A lack of deposition by the precursor alone, or a window's upper end, is therefore no sign that it's stable. In the other limit, if its carbon can also become graphite with no barrier, which may be too easy, the precursor alone first goes on depositing at 250 °C in rev-vdW-DF2. Only bare C atoms and chains become graphite, so any other fragments can jam the face, and delay that by over 100 K. IrO2 or IrO3 leaves as fast as its vapour pressure in the model allows at 325 to 650 °C in rev-vdW-DF2; 500 to 650 °C in r²SCAN+rVV10; 350 to 650 °C in optB88-vdW. That rate is an upper bound, and the pressure can be several powers of ten off, so any etching, onset or end of growth there is unsure. Up to 400 °C the film is etched as IrO3 in only some functionals (375 to 400 °C in rev-vdW-DF2; 400 °C in optB88-vdW; 50 to 400 °C in RPBE), so that may be their error. At 50 °C that gas's vapour pressure is about 1e-21 Pa in rev-vdW-DF2, 1e-30 Pa in r²SCAN+rVV10, 1e-22 Pa in optB88-vdW and 1e2 Pa in RPBE. Near or below the simulated amounts of C*, DFT's layers rebuild the face or react, so their saturation is unsure, and a real face may go on reacting.", "rev-vdW-DF2": 323.0, "r²SCAN+rVV10": 373.0, "optB88-vdW": 348.0}, {"member": "O3", "note": "None up to 923 K in RPBE. With shared crowding, none. At 225 °C rev-vdW-DF2 favours solid C after Ir(acac)3, by 0.59 eV an atom; and IrO2 after O3, by 0.49 eV an atom. The model keeps such atoms on top, for another dose to remove, so a real film may be less pure, or that solid. The precursor's carbon has no sink in the model's main runs, so any that stays shuts the face, and limits the growth by assumption. A lack of deposition by the precursor alone, or a window's upper end, is therefore no sign that it's stable. In the other limit, if its carbon can also become graphite with no barrier, which may be too easy, the precursor alone first goes on depositing at 250 °C in rev-vdW-DF2. Only bare C atoms and chains become graphite, so any other fragments can jam the face, and delay that by over 100 K. IrO2 or IrO3 leaves as fast as its vapour pressure in the model allows at 325 to 650 °C in rev-vdW-DF2; 500 to 650 °C in r²SCAN+rVV10; 350 to 650 °C in optB88-vdW. That rate is an upper bound, and the pressure can be several powers of ten off, so any etching, onset or end of growth there is unsure. Up to 400 °C the film is etched as IrO3 in only some functionals (375 to 400 °C in rev-vdW-DF2; 400 °C in optB88-vdW; 50 to 400 °C in RPBE), so that may be their error. At 50 °C that gas's vapour pressure is about 1e-21 Pa in rev-vdW-DF2, 1e-30 Pa in r²SCAN+rVV10, 1e-22 Pa in optB88-vdW and 1e2 Pa in RPBE. Near or below the simulated amounts of C*, DFT's layers rebuild the face or react, so their saturation is unsure, and a real face may go on reacting.", "rev-vdW-DF2": 348.0, "r²SCAN+rVV10": 398.0, "optB88-vdW": 348.0}, {"member": "O3 and then H2", "note": "None up to 923 K in RPBE. Perhaps lower in rev-vdW-DF2. With shared crowding, 448 K. At 200 °C rev-vdW-DF2 favours solid C after Ir(acac)3, by 0.67 eV an atom; and IrO2 after O3, by 0.51 eV an atom. The model keeps such atoms on top, for another dose to remove, so a real film may be less pure, or that solid. The precursor's carbon has no sink in the model's main runs, so any that stays shuts the face, and limits the growth by assumption. A lack of deposition by the precursor alone, or a window's upper end, is therefore no sign that it's stable. In the other limit, if its carbon can also become graphite with no barrier, which may be too easy, the precursor alone first goes on depositing at 250 °C in rev-vdW-DF2. Only bare C atoms and chains become graphite, so any other fragments can jam the face, and delay that by over 100 K. IrO2 or IrO3 leaves as fast as its vapour pressure in the model allows at 325 to 650 °C in rev-vdW-DF2; 500 to 650 °C in r²SCAN+rVV10; 350 to 650 °C in optB88-vdW. That rate is an upper bound, and the pressure can be several powers of ten off, so any etching, onset or end of growth there is unsure. Up to 400 °C the film is etched as IrO3 in only some functionals (375 to 400 °C in rev-vdW-DF2; 400 °C in optB88-vdW; 50 to 400 °C in RPBE), so that may be their error. At 50 °C that gas's vapour pressure is about 1e-21 Pa in rev-vdW-DF2, 1e-30 Pa in r²SCAN+rVV10, 1e-22 Pa in optB88-vdW and 1e2 Pa in RPBE. Near or below the simulated amounts of C*, DFT's layers rebuild the face or react, so their saturation is unsure, and a real face may go on reacting.", "rev-vdW-DF2": 323.0, "r²SCAN+rVV10": 373.0, "optB88-vdW": 348.0}, {"member": "Si2H6", "note": "None up to 923 K in rev-vdW-DF2, r²SCAN+rVV10, optB88-vdW and RPBE. The precursor's carbon has no sink in the model's main runs, so any that stays shuts the face, and limits the growth by assumption. A lack of deposition by the precursor alone, or a window's upper end, is therefore no sign that it's stable. In the other limit, if its carbon can also become graphite with no barrier, which may be too easy, the precursor alone first goes on depositing at 250 °C in rev-vdW-DF2. Only bare C atoms and chains become graphite, so any other fragments can jam the face, and delay that by over 100 K. Near or below the simulated amounts of C*, DFT's layers rebuild the face or react, so their saturation is unsure, and a real face may go on reacting."}, {"member": "SiH4", "note": "None up to 923 K in rev-vdW-DF2, r²SCAN+rVV10, optB88-vdW and RPBE. The precursor's carbon has no sink in the model's main runs, so any that stays shuts the face, and limits the growth by assumption. A lack of deposition by the precursor alone, or a window's upper end, is therefore no sign that it's stable. In the other limit, if its carbon can also become graphite with no barrier, which may be too easy, the precursor alone first goes on depositing at 250 °C in rev-vdW-DF2. Only bare C atoms and chains become graphite, so any other fragments can jam the face, and delay that by over 100 K. Near or below the simulated amounts of C*, DFT's layers rebuild the face or react, so their saturation is unsure, and a real face may go on reacting."}], "agreement": {"margin": 25.0, "all methods": {"on_each_member's_sign": {"agree": 9, "disagree": 0}, "on_each_pair's_order": {"agree": 27, "disagree": 0, "too_close_to_tell": 9}}, "r²SCAN+rVV10 against rev-vdW-DF2": {"on_each_member's_sign": {"agree": 9, "disagree": 0}, "on_each_pair's_order": {"agree": 27, "disagree": 0, "too_close_to_tell": 9}, "mean_difference": 36.1, "mean_absolute_difference_as_percent_of_the_mean_size": 9.7, "mean_absolute_difference_in_changes_between_members_as_percent_of_their_mean_size": 22.4}, "optB88-vdW against rev-vdW-DF2": {"on_each_member's_sign": {"agree": 9, "disagree": 0}, "on_each_pair's_order": {"agree": 29, "disagree": 0, "too_close_to_tell": 7}, "mean_difference": -5.56, "mean_absolute_difference_as_percent_of_the_mean_size": 3.4, "mean_absolute_difference_in_changes_between_members_as_percent_of_their_mean_size": 14.0}}}, {"quantity": "the width of the film's window of self-limited growth up to 400 °C, in K (25 for each temperature in it)", "methods_and_checks": ["Our own mean-field simulations of thermal ALD on one face of the film, every 25 °C from 50 to 650 °C, with rate constants from plane-wave DFT: rev-vdW-DF2's structures and vibrations, and each functional's single points. Doses are 10 Pa of the precursor for 2 s and 100 Pa of each co-reactant for 10 s. optB88-vdW is close kin to rev-vdW-DF2, and RPBE has no dispersion, which can give a molecule a false barrier to landing. The model has only the film's own surface and buries free carbon only where a quantity says so, so it can miss the decomposition that ends a real window. It assumes that by-products never return, so that an uphill cycle can run, that a dose of Si or B limits itself, and that just one layer of a compound film can react in a cycle, and mixes freely. It also assumes that H and a co-reactant's own species don't crowd the precursor's, though in DFT's layers they do. Many windows rest on that, so a note gives rev-vdW-DF2's value with shared crowding where it differs. Each cycle has its own list of steps, whose choice can change a carbon-bearing precursor's growth hundreds of times, and decide whether there is any. A full layer can jam, since a step's products need their whole size in it, which can give a false lack of growth. Growth can be very sensitive to those sizes: making one residue 7% smaller cut one cycle's a hundredfold, and giving fragments that differ only in H their own sizes, in place of one, moved some onsets by over 200 K, in several functionals alike. Growth counts as the film's where it's near its composition, the precursor doesn't go on depositing with its residues, and no one foreign solid stays favoured, with over one atom a nm² of its foreign elements on the face, through all the doses (in unlimited growth, the precursor's) of the last cycle, or of most of the last ones where they swing. One usually is after some dose, so a real film may be impure. Growth doesn't count as self-limited where a longer dose of the precursor, or of a co-reactant with Al or Zn, was found to raise the deposit steeply, to several layers. All four functionals put every checked deposition from a halide, a carbonyl or RuO4 too far uphill, by about half of its enthalpy's mean size, so a lack of growth, or etching, may be false even where they agree. This model missed our pass mark against published processes (70% of each outcome right, and temperatures within 50 K, better than guessing their median and 75% in order). So did an earlier version, whose cases guided its changes. It ran at its own doses, on flat faces, and is fitted to no case, but wasn't built blind to any. Growth counted, self-limited or not, at any temperature that the paper tried, unless one foreign solid stayed favoured. The figures are rev-vdW-DF2's. Its new cases are too few for a pass. Of 6 processes that grew the metal, it grew it in 3, but all of those are just old cases with one more dose. In 6 that grew an oxide or a nitride, it grew no metal, but nothing else either. For 7 precursors, its temperatures of decomposition were a mean 219 K from the published ones (42% of the absolute temperature; +162 K with its sign), or 120 K (23%; +40 K) if their carbon can become graphite, against 85 K for guessing their median. Many of the published ones are only upper bounds, and one is disputed. On the old cases, which are no test of the changes, it grew the metal in 19 of the 24 that did (RPBE in 4, and rev-vdW-DF2 in 2 if every adsorbate crowds every other), and wrongly in 3 of the 11 that didn't. It was off by 78 K (16%; +58 K) in 18 lowest reported temperatures of growth, against 47 K for guessing, and by 267 K (50%; +255 K) in 8 of decomposition, or 126 K (24%; +37 K) with graphite, against 86 K. Temperatures outside 50 to 650 °C count as those ends, and without graphite 9 of the 15 precursors didn't decompose below 650 °C. Most of the processes that grew the metal burn the ligands of Ru, Rh or Ir, and none confirms the model's growth from a chloride, or of a silicide or an aluminide. The model also missed our pass mark on published processes for Co, Cu, Ni, Pt, W and four nitrides, with no silicide or aluminide among them. They were listed beforehand, but the model was then changed after runs on closely related cycles, and a few weren't calculated. In rev-vdW-DF2 it grew the metal in 13 of 15 that did (7 if every adsorbate crowds every other, and 4 in RPBE), though two of those were only a Cu precursor's own decomposition. The count stayed at 13 until more of nitrogen's steps were added, which made it 14, but that came after these results had been seen, so the gain is no test. It grew the metal in just 2 of 12 more that had been set aside as poorer tests. It grew a conducting nitride in 2 of 10 that did, and only from 450 °C. Of 28 that gave an oxide, another nitride or nothing, it wrongly grew the conductor in 11 (4 with that crowding), and nothing in 14. With O₂ or O₃ as the only co-reactant, all 12 processes of Co, Cu, Ni and W really gave oxides, but it gave the metal in 7. It was off by a mean 122 K (23% of the absolute temperature; +89 K with its sign) in 11 lowest reported temperatures of growth, most of all on the nitrides, against 79 K for guessing their median. In 11 temperatures of decomposition, many only bounds and none on Cu or Ni, it was off by 264 K (51%; +264 K), or 135 K (26%; +84 K) with graphite, against 66 K. Those figures count as 650 °C the 2 that didn't grow below that, and the 7 that didn't decompose (1 with graphite)."], "members": [{"member": "B2H6", "note": "The precursor's carbon has no sink in the model's main runs, so any that stays shuts the face, and limits the growth by assumption. A lack of deposition by the precursor alone, or a window's upper end, is therefore no sign that it's stable. In the other limit, if its carbon can also become graphite with no barrier, which may be too easy, the precursor alone first goes on depositing at 250 °C in rev-vdW-DF2. Only bare C atoms and chains become graphite, so any other fragments can jam the face, and delay that by over 100 K. Near or below the simulated amounts of B* and C*, DFT's layers rebuild the face or react, so their saturation is unsure, and a real face may go on reacting.", "rev-vdW-DF2": 0.0, "r²SCAN+rVV10": 0.0, "optB88-vdW": 0.0, "RPBE": 0.0}, {"member": "CH3OH", "note": "The precursor's carbon has no sink in the model's main runs, so any that stays shuts the face, and limits the growth by assumption. A lack of deposition by the precursor alone, or a window's upper end, is therefore no sign that it's stable. In the other limit, if its carbon can also become graphite with no barrier, which may be too easy, the precursor alone first goes on depositing at 250 °C in rev-vdW-DF2. Only bare C atoms and chains become graphite, so any other fragments can jam the face, and delay that by over 100 K. Near or below the simulated amounts of C*, DFT's layers rebuild the face or react, so their saturation is unsure, and a real face may go on reacting.", "rev-vdW-DF2": 0.0, "r²SCAN+rVV10": 0.0, "optB88-vdW": 0.0, "RPBE": 0.0}, {"member": "H2", "note": "With shared crowding, 100 K. The precursor's own deposition leaves 0 K of rev-vdW-DF2's window if its carbon can also become graphite with no barrier. At 350 °C rev-vdW-DF2 favours solid C after Ir(acac)3, by 0.36 eV an atom. The model keeps such atoms on top, for another dose to remove, so a real film may be less pure, or that solid. The precursor's carbon has no sink in the model's main runs, so any that stays shuts the face, and limits the growth by assumption. A lack of deposition by the precursor alone, or a window's upper end, is therefore no sign that it's stable. In the other limit, if its carbon can also become graphite with no barrier, which may be too easy, the precursor alone first goes on depositing at 250 °C in rev-vdW-DF2. Only bare C atoms and chains become graphite, so any other fragments can jam the face, and delay that by over 100 K. Near or below the simulated amounts of C*, DFT's layers rebuild the face or react, so their saturation is unsure, and a real face may go on reacting.", "rev-vdW-DF2": 125.0, "r²SCAN+rVV10": 175.0, "optB88-vdW": 175.0, "RPBE": 0.0}, {"member": "H2O", "note": "With shared crowding, 50 K. The precursor's own deposition leaves 100 K of rev-vdW-DF2's window if its carbon can also become graphite with no barrier. At 275 °C rev-vdW-DF2 favours solid C after Ir(acac)3, by 0.30 eV an atom. The model keeps such atoms on top, for another dose to remove, so a real film may be less pure, or that solid. The precursor's carbon has no sink in the model's main runs, so any that stays shuts the face, and limits the growth by assumption. A lack of deposition by the precursor alone, or a window's upper end, is therefore no sign that it's stable. In the other limit, if its carbon can also become graphite with no barrier, which may be too easy, the precursor alone first goes on depositing at 250 °C in rev-vdW-DF2. Only bare C atoms and chains become graphite, so any other fragments can jam the face, and delay that by over 100 K. Near or below the simulated amounts of C*, DFT's layers rebuild the face or react, so their saturation is unsure, and a real face may go on reacting.", "rev-vdW-DF2": 275.0, "r²SCAN+rVV10": 275.0, "optB88-vdW": 275.0, "RPBE": 0.0}, {"member": "HCOOH", "note": "With shared crowding, 50 K. The precursor's carbon has no sink in the model's main runs, so any that stays shuts the face, and limits the growth by assumption. A lack of deposition by the precursor alone, or a window's upper end, is therefore no sign that it's stable. In the other limit, if its carbon can also become graphite with no barrier, which may be too easy, the precursor alone first goes on depositing at 250 °C in rev-vdW-DF2. Only bare C atoms and chains become graphite, so any other fragments can jam the face, and delay that by over 100 K. Near or below the simulated amounts of C*, DFT's layers rebuild the face or react, so their saturation is unsure, and a real face may go on reacting.", "rev-vdW-DF2": 0.0, "r²SCAN+rVV10": 0.0, "optB88-vdW": 0.0, "RPBE": 0.0}, {"member": "N2H4", "note": "With shared crowding, 25 K. The precursor's own deposition leaves 0 K of rev-vdW-DF2's window if its carbon can also become graphite with no barrier. At 375 °C rev-vdW-DF2 favours solid C after Ir(acac)3, by 0.36 eV an atom. The model keeps such atoms on top, for another dose to remove, so a real film may be less pure, or that solid. The precursor's carbon has no sink in the model's main runs, so any that stays shuts the face, and limits the growth by assumption. A lack of deposition by the precursor alone, or a window's upper end, is therefore no sign that it's stable. In the other limit, if its carbon can also become graphite with no barrier, which may be too easy, the precursor alone first goes on depositing at 250 °C in rev-vdW-DF2. Only bare C atoms and chains become graphite, so any other fragments can jam the face, and delay that by over 100 K. Near or below the simulated amounts of C*, DFT's layers rebuild the face or react, so their saturation is unsure, and a real face may go on reacting.", "rev-vdW-DF2": 75.0, "r²SCAN+rVV10": 50.0, "optB88-vdW": 100.0, "RPBE": 0.0}, {"member": "NH3", "note": "With shared crowding, 25 K. The precursor's own deposition leaves 0 K of rev-vdW-DF2's window if its carbon can also become graphite with no barrier. At 375 °C rev-vdW-DF2 favours solid C after Ir(acac)3, by 0.36 eV an atom. The model keeps such atoms on top, for another dose to remove, so a real film may be less pure, or that solid. The precursor's carbon has no sink in the model's main runs, so any that stays shuts the face, and limits the growth by assumption. A lack of deposition by the precursor alone, or a window's upper end, is therefore no sign that it's stable. In the other limit, if its carbon can also become graphite with no barrier, which may be too easy, the precursor alone first goes on depositing at 250 °C in rev-vdW-DF2. Only bare C atoms and chains become graphite, so any other fragments can jam the face, and delay that by over 100 K. Near or below the simulated amounts of C*, DFT's layers rebuild the face or react, so their saturation is unsure, and a real face may go on reacting.", "rev-vdW-DF2": 75.0, "r²SCAN+rVV10": 25.0, "optB88-vdW": 100.0, "RPBE": 0.0}, {"member": "O2", "note": "With shared crowding, 0 K. The precursor's own deposition leaves 175 K of rev-vdW-DF2's window if its carbon can also become graphite with no barrier. At 225 °C rev-vdW-DF2 favours solid C after Ir(acac)3, by 0.59 eV an atom; and IrO2 after O2, by 0.49 eV an atom. The model keeps such atoms on top, for another dose to remove, so a real film may be less pure, or that solid. The precursor's carbon has no sink in the model's main runs, so any that stays shuts the face, and limits the growth by assumption. A lack of deposition by the precursor alone, or a window's upper end, is therefore no sign that it's stable. In the other limit, if its carbon can also become graphite with no barrier, which may be too easy, the precursor alone first goes on depositing at 250 °C in rev-vdW-DF2. Only bare C atoms and chains become graphite, so any other fragments can jam the face, and delay that by over 100 K. IrO2 or IrO3 leaves as fast as its vapour pressure in the model allows at 325 to 650 °C in rev-vdW-DF2; 500 to 650 °C in r²SCAN+rVV10; 350 to 650 °C in optB88-vdW. That rate is an upper bound, and the pressure can be several powers of ten off, so any etching, onset or end of growth there is unsure. Up to 400 °C the film is etched as IrO3 in only some functionals (375 to 400 °C in rev-vdW-DF2; 400 °C in optB88-vdW; 50 to 400 °C in RPBE), so that may be their error. At 50 °C that gas's vapour pressure is about 1e-21 Pa in rev-vdW-DF2, 1e-30 Pa in r²SCAN+rVV10, 1e-22 Pa in optB88-vdW and 1e2 Pa in RPBE. Near or below the simulated amounts of C*, DFT's layers rebuild the face or react, so their saturation is unsure, and a real face may go on reacting.", "rev-vdW-DF2": 300.0, "r²SCAN+rVV10": 300.0, "optB88-vdW": 325.0, "RPBE": 0.0}, {"member": "O2 and then H2", "note": "With shared crowding, 200 K. The precursor's own deposition leaves 200 K of rev-vdW-DF2's window if its carbon can also become graphite with no barrier. At 200 °C rev-vdW-DF2 favours solid C after Ir(acac)3, by 0.67 eV an atom; and IrO2 after O2, by 0.51 eV an atom. The model keeps such atoms on top, for another dose to remove, so a real film may be less pure, or that solid. The precursor's carbon has no sink in the model's main runs, so any that stays shuts the face, and limits the growth by assumption. A lack of deposition by the precursor alone, or a window's upper end, is therefore no sign that it's stable. In the other limit, if its carbon can also become graphite with no barrier, which may be too easy, the precursor alone first goes on depositing at 250 °C in rev-vdW-DF2. Only bare C atoms and chains become graphite, so any other fragments can jam the face, and delay that by over 100 K. IrO2 or IrO3 leaves as fast as its vapour pressure in the model allows at 325 to 650 °C in rev-vdW-DF2; 500 to 650 °C in r²SCAN+rVV10; 350 to 650 °C in optB88-vdW. That rate is an upper bound, and the pressure can be several powers of ten off, so any etching, onset or end of growth there is unsure. Up to 400 °C the film is etched as IrO3 in only some functionals (375 to 400 °C in rev-vdW-DF2; 400 °C in optB88-vdW; 50 to 400 °C in RPBE), so that may be their error. At 50 °C that gas's vapour pressure is about 1e-21 Pa in rev-vdW-DF2, 1e-30 Pa in r²SCAN+rVV10, 1e-22 Pa in optB88-vdW and 1e2 Pa in RPBE. Near or below the simulated amounts of C*, DFT's layers rebuild the face or react, so their saturation is unsure, and a real face may go on reacting.", "rev-vdW-DF2": 325.0, "r²SCAN+rVV10": 325.0, "optB88-vdW": 300.0, "RPBE": 0.0}, {"member": "O3", "note": "With shared crowding, 0 K. The precursor's own deposition leaves 175 K of rev-vdW-DF2's window if its carbon can also become graphite with no barrier. At 225 °C rev-vdW-DF2 favours solid C after Ir(acac)3, by 0.59 eV an atom; and IrO2 after O3, by 0.49 eV an atom. The model keeps such atoms on top, for another dose to remove, so a real film may be less pure, or that solid. The precursor's carbon has no sink in the model's main runs, so any that stays shuts the face, and limits the growth by assumption. A lack of deposition by the precursor alone, or a window's upper end, is therefore no sign that it's stable. In the other limit, if its carbon can also become graphite with no barrier, which may be too easy, the precursor alone first goes on depositing at 250 °C in rev-vdW-DF2. Only bare C atoms and chains become graphite, so any other fragments can jam the face, and delay that by over 100 K. IrO2 or IrO3 leaves as fast as its vapour pressure in the model allows at 325 to 650 °C in rev-vdW-DF2; 500 to 650 °C in r²SCAN+rVV10; 350 to 650 °C in optB88-vdW. That rate is an upper bound, and the pressure can be several powers of ten off, so any etching, onset or end of growth there is unsure. Up to 400 °C the film is etched as IrO3 in only some functionals (375 to 400 °C in rev-vdW-DF2; 400 °C in optB88-vdW; 50 to 400 °C in RPBE), so that may be their error. At 50 °C that gas's vapour pressure is about 1e-21 Pa in rev-vdW-DF2, 1e-30 Pa in r²SCAN+rVV10, 1e-22 Pa in optB88-vdW and 1e2 Pa in RPBE. Near or below the simulated amounts of C*, DFT's layers rebuild the face or react, so their saturation is unsure, and a real face may go on reacting.", "rev-vdW-DF2": 300.0, "r²SCAN+rVV10": 300.0, "optB88-vdW": 325.0, "RPBE": 0.0}, {"member": "O3 and then H2", "note": "With shared crowding, 200 K. The precursor's own deposition leaves 200 K of rev-vdW-DF2's window if its carbon can also become graphite with no barrier. At 200 °C rev-vdW-DF2 favours solid C after Ir(acac)3, by 0.67 eV an atom; and IrO2 after O3, by 0.51 eV an atom. The model keeps such atoms on top, for another dose to remove, so a real film may be less pure, or that solid. The precursor's carbon has no sink in the model's main runs, so any that stays shuts the face, and limits the growth by assumption. A lack of deposition by the precursor alone, or a window's upper end, is therefore no sign that it's stable. In the other limit, if its carbon can also become graphite with no barrier, which may be too easy, the precursor alone first goes on depositing at 250 °C in rev-vdW-DF2. Only bare C atoms and chains become graphite, so any other fragments can jam the face, and delay that by over 100 K. IrO2 or IrO3 leaves as fast as its vapour pressure in the model allows at 325 to 650 °C in rev-vdW-DF2; 500 to 650 °C in r²SCAN+rVV10; 350 to 650 °C in optB88-vdW. That rate is an upper bound, and the pressure can be several powers of ten off, so any etching, onset or end of growth there is unsure. Up to 400 °C the film is etched as IrO3 in only some functionals (375 to 400 °C in rev-vdW-DF2; 400 °C in optB88-vdW; 50 to 400 °C in RPBE), so that may be their error. At 50 °C that gas's vapour pressure is about 1e-21 Pa in rev-vdW-DF2, 1e-30 Pa in r²SCAN+rVV10, 1e-22 Pa in optB88-vdW and 1e2 Pa in RPBE. Near or below the simulated amounts of C*, DFT's layers rebuild the face or react, so their saturation is unsure, and a real face may go on reacting.", "rev-vdW-DF2": 325.0, "r²SCAN+rVV10": 325.0, "optB88-vdW": 300.0, "RPBE": 0.0}, {"member": "Si2H6", "note": "The precursor's carbon has no sink in the model's main runs, so any that stays shuts the face, and limits the growth by assumption. A lack of deposition by the precursor alone, or a window's upper end, is therefore no sign that it's stable. In the other limit, if its carbon can also become graphite with no barrier, which may be too easy, the precursor alone first goes on depositing at 250 °C in rev-vdW-DF2. Only bare C atoms and chains become graphite, so any other fragments can jam the face, and delay that by over 100 K. Near or below the simulated amounts of C*, DFT's layers rebuild the face or react, so their saturation is unsure, and a real face may go on reacting.", "rev-vdW-DF2": 0.0, "r²SCAN+rVV10": 0.0, "optB88-vdW": 0.0, "RPBE": 0.0}, {"member": "SiH4", "note": "The precursor's carbon has no sink in the model's main runs, so any that stays shuts the face, and limits the growth by assumption. A lack of deposition by the precursor alone, or a window's upper end, is therefore no sign that it's stable. In the other limit, if its carbon can also become graphite with no barrier, which may be too easy, the precursor alone first goes on depositing at 250 °C in rev-vdW-DF2. Only bare C atoms and chains become graphite, so any other fragments can jam the face, and delay that by over 100 K. Near or below the simulated amounts of C*, DFT's layers rebuild the face or react, so their saturation is unsure, and a real face may go on reacting.", "rev-vdW-DF2": 0.0, "r²SCAN+rVV10": 0.0, "optB88-vdW": 0.0, "RPBE": 0.0}], "agreement": {"margin": 25.0, "all methods but RPBE": {"on_each_member's_sign": {"agree": 7, "disagree": 0, "too_close_to_tell": 6}, "on_each_pair's_order": {"agree": 52, "disagree": 0, "too_close_to_tell": 26}}, "all methods": {"on_each_member's_sign": {"agree": 0, "disagree": 0, "too_close_to_tell": 13}, "on_each_pair's_order": {"agree": 0, "disagree": 0, "too_close_to_tell": 78}}, "r²SCAN+rVV10 against rev-vdW-DF2": {"on_each_member's_sign": {"agree": 7, "disagree": 0, "too_close_to_tell": 6}, "on_each_pair's_order": {"agree": 54, "disagree": 0, "too_close_to_tell": 24}, "mean_difference": -1.92, "mean_absolute_difference_as_percent_of_the_mean_size": 6.9, "mean_absolute_difference_in_changes_between_members_as_percent_of_their_mean_size": 11.6}, "optB88-vdW against rev-vdW-DF2": {"on_each_member's_sign": {"agree": 8, "disagree": 0, "too_close_to_tell": 5}, "on_each_pair's_order": {"agree": 57, "disagree": 0, "too_close_to_tell": 21}, "mean_difference": 7.69, "mean_absolute_difference_as_percent_of_the_mean_size": 11.1, "mean_absolute_difference_in_changes_between_members_as_percent_of_their_mean_size": 14.7}, "RPBE against rev-vdW-DF2": {"on_each_member's_sign": {"agree": 0, "disagree": 0, "too_close_to_tell": 13}, "on_each_pair's_order": {"agree": 0, "disagree": 0, "too_close_to_tell": 78}, "mean_difference": -138.0, "mean_absolute_difference_as_percent_of_the_mean_size": 100.0, "mean_absolute_difference_in_changes_between_members_as_percent_of_their_mean_size": 100.0}}}]}